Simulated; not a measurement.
{"formula": "In2SiSe3", "space_group": "P-1", "property": "Bader charges", "method": {"name": "r²SCAN+rVV10, with Bader's analysis of the density", "program": "our DFT code", "known_error": "In our tests on over 100 crystals, our DFT code's and VASP's mean charges of an element differed by 0.01 e in the median, and by about 0.3 e at most, in perchlorates, where our DFT code's match a calculation with all the electrons."}, "notes": ["Sites are numbered by element in the order of the structure's list, and are given only where an element's atoms differ by 0.05 e or more.", "A Bader charge is not an oxidation state: in a salt it's usually smaller, and in an alloy it also counts how the atoms share the space.", "Our own script averages the atoms' charges, and gives any maximum of the density on a bond between two like atoms of a non-metal or metalloid to those atoms."], "caution": "The crystal's structure or ground state is in some doubt; see the notes after the results.", "structure": {"cell": {"a": 6.634, "b": 6.915, "c": 8.846, "alpha": 108.19, "beta": 94, "gamma": 117.41}, "sites": [["In", "2i", 0.0969, 0.3613, 0.1745], ["In", "2i", 0.3777, 0.263, 0.5645], ["Si", "2i", 0.4561, 0.0332, 0.1708], ["Se", "2i", 0.1023, 0.9493, 0.2184], ["Se", "2i", 0.2632, 0.8162, 0.6001], ["Se", "2i", 0.4302, 0.711, 0.966]], "relaxed_in": "r²SCAN+rVV10", "starting_structure": "a guess, made by putting other elements into another crystal's structure, and relaxing or resizing it with learned potentials"}, "values": {"mean_charges_e": {"In": 0.59, "Si": 2.2, "Se": -1.12}, "charges_of_unlike_sites_e": {"In1": 0.62, "In2": 0.55, "Se1": -1.1, "Se2": -1.1, "Se3": -1.16}, "mean_basin_volumes_Å3": {"In": 29.0, "Si": 8.2, "Se": 33.1}}, "ground_state": {"method": "r²SCAN+rVV10", "program": "our DFT code", "energy_above_hull_meV_per_atom": 149, "magnetic_order": "none"}, "notes_on_the_results": {"notes": ["The remaining notes are on the crystal's structure and ground state.", "At its size, the gap in r²SCAN+rVV10 is typically 20 to 40% too narrow, by our tests, and can be under half the real one."]}, "run_times": {"this_property": ["Our DFT code, r²SCAN+rVV10 single point with Bader charges (12 atoms, 140 k-points): 23 s on 16 vCPUs (AMD EPYC)."]}}